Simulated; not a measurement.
{"formula": "Nb2Te9", "space_group": "P-1", "property": "effective masses", "method": {"name": "r²SCAN+rVV10 without spin–orbit coupling or phonons, as the bare bands' conductivity masses, averaged over each edge's carriers at 300 K", "program": "The DFT code and BoltzTraP2 26.3.1"}, "notes": ["A carrier's mass is the harmonic mean over directions.", "The distance to the next band is the least at one k-point, among the states within 0.1 eV of the edge.", "Spin–orbit coupling on its heavy atoms can change the masses markedly.", "Coordinates of k are in the reciprocal axes of the conventional cell.", "The remaining notes are on the crystal's structure and ground state.", "Without spin–orbit coupling, a narrow gap in r²SCAN+rVV10 of a compound of Sb, Te, Hg or Tl can be too wide as well as too narrow."], "caution": "Some of these results are doubtful; see the notes after them.", "values": {"electron_mass_mₑ": 1.0, "electron_masses_by_direction_mₑ": {"at 10° from a": 0.47, "at 12° from b": 1.7, "at 15° from the normal to the ab plane": 3.7}, "electron_density_of_states_mass_mₑ": 2.5, "effective_density_of_conduction_states_at_300_K_per_cm3": 9.7e+19, "conduction_bottom_at": "near k = (0.4, 0.34, −0.57)", "distance_to_the_next_conduction_band_eV": 0.0, "hole_mass_mₑ": 2.7, "hole_masses_by_direction_mₑ": {"at 11° from [011]": 1.6, "at 23° from [10−1]": 3.8, "at 8° from [1−11]": 4.4}, "hole_density_of_states_mass_mₑ": 3.0, "effective_density_of_valence_states_at_300_K_per_cm3": 1.3e+20, "valence_top_at": "zone-boundary point k = (0, 0.5, −0.5)", "distance_to_the_next_valence_band_eV": 0.01}, "structure": {"cell": {"a": 9.001, "b": 8.99, "c": 9.113, "alpha": 99.9, "beta": 94.48, "gamma": 92.22}, "sites": [["Nb", "2i", 0.0796, 0.1341, 0.1021], ["Nb", "2i", 0.4158, 0.4022, 0.3665], ["Te", "2i", 0.0616, 0.5932, 0.7794], ["Te", "2i", 0.076, 0.8349, 0.1736], ["Te", "2i", 0.1202, 0.2803, 0.4201], ["Te", "2i", 0.1773, 0.0157, 0.815], ["Te", "2i", 0.2347, 0.4225, 0.0908], ["Te", "2i", 0.3058, 0.6798, 0.5111], ["Te", "2i", 0.3909, 0.0866, 0.203], ["Te", "2i", 0.4565, 0.3074, 0.6518], ["Te", "2i", 0.4606, 0.6914, 0.9144]], "relaxed_in": "r²SCAN+rVV10", "starting_structure": "a guess, made by putting other elements into another crystal's structure, and relaxing or resizing it with learned potentials"}, "ground_state": {"method": "r²SCAN+rVV10", "program": "dft", "energy_above_hull_meV_per_atom": 19, "magnetic_order": "none"}, "notes_on_the_results": {"notes": ["The gap of these bands, 0.54 eV, is well under HSE06's with spin–orbit coupling, 0.91, so their edges may be other states than the real ones, or have other shapes."], "on_the_method": {"known_error": "These bands' gap is far from HSE06's, which our tests don't cover, and a light band's mass can then be off by a factor of two or more."}}, "run_times": {"this_property": ["r²SCAN+rVV10 single point with band energies, 7 runs (22 atoms, 36 k-points): from 16 s (bands at 1 k-point) to 2.4 min (bands at 320 k-points) on 16 vCPUs (AMD EPYC), summing to 8.8 min.", "BoltzTraP2, band interpolation and Boltzmann transport (22 atoms, 8 bands, 668 irreducible k-points): 26 s on 4 vCPUs (AMD EPYC).", "Together these used 2.4 vCPU-hours."]}}